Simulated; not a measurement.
{"series": "Thermal ALD from Rh(cod)Cp and O3", "what_changes": "the film or its face", "about": "These values are gathered from the members' own records, and the series may have further members that aren't given here. A pair of members is compared in the methods that have both. The methods disagree on it if two put it in opposite orders, each by more than any stated margin, and it's otherwise too close to tell if one is within that margin. Signs are counted likewise. A percentage is null where the mean size is within the margin. Agreement between methods doesn't show that they're right.", "quantities": [{"quantity": "the lowest temperature at which the film grows, limited or not, in K", "methods_and_checks": ["Our own mean-field simulations of thermal ALD on one face of the film, every 25 °C from 50 to 650 °C, with rate constants from plane-wave DFT: rev-vdW-DF2's structures and vibrations, and each functional's single points. Doses are 10 Pa of the precursor for 2 s and 100 Pa of each co-reactant for 10 s. optB88-vdW is close kin to rev-vdW-DF2, and RPBE has no dispersion, which can give a molecule a false barrier to landing. The model has only the film's own surface and buries free carbon only where a quantity says so, so it can miss the decomposition that ends a real window. It assumes that by-products never return, so that an uphill cycle can run, that a dose of Si or B limits itself, and that just one layer of a compound film can react in a cycle, and mixes freely. It also assumes that H and a co-reactant's own species don't crowd the precursor's, though in DFT's layers they do. Many windows rest on that, so a note gives rev-vdW-DF2's value with shared crowding where it differs. Each cycle has its own list of steps, whose choice can change a carbon-bearing precursor's growth hundreds of times, and decide whether there is any. A full layer can jam, since a step's products need their whole size in it, which can give a false lack of growth. Growth can be very sensitive to those sizes: making one residue 7% smaller cut one cycle's a hundredfold, and giving fragments that differ only in H their own sizes, in place of one, moved some onsets by over 200 K, in several functionals alike. Growth counts as the film's where it's near its composition, the precursor doesn't go on depositing with its residues, and no one foreign solid stays favoured, with over one atom a nm² of its foreign elements on the face, through all the doses (in unlimited growth, the precursor's) of the last cycle, or of most of the last ones where they swing. One usually is after some dose, so a real film may be impure. Growth doesn't count as self-limited where a longer dose of the precursor, or of a co-reactant with Al or Zn, was found to raise the deposit steeply, to several layers. All four functionals put every checked deposition from a halide, a carbonyl or RuO4 too far uphill, by about half of its enthalpy's mean size, so a lack of growth, or etching, may be false even where they agree. This model missed our pass mark against published processes (70% of each outcome right, and temperatures within 50 K, better than guessing their median and 75% in order). So did an earlier version, whose cases guided its changes. It ran at its own doses, on flat faces, and is fitted to no case, but wasn't built blind to any. Growth counted, self-limited or not, at any temperature that the paper tried, unless one foreign solid stayed favoured. The figures are rev-vdW-DF2's. Its new cases are too few for a pass. Of 6 processes that grew the metal, it grew it in 3, but all of those are just old cases with one more dose. In 6 that grew an oxide or a nitride, it grew no metal, but nothing else either. For 7 precursors, its temperatures of decomposition were a mean 219 K from the published ones (42% of the absolute temperature; +162 K with its sign), or 120 K (23%; +40 K) if their carbon can become graphite, against 85 K for guessing their median. Many of the published ones are only upper bounds, and one is disputed. On the old cases, which are no test of the changes, it grew the metal in 19 of the 24 that did (RPBE in 4, and rev-vdW-DF2 in 2 if every adsorbate crowds every other), and wrongly in 3 of the 11 that didn't. It was off by 78 K (16%; +58 K) in 18 lowest reported temperatures of growth, against 47 K for guessing, and by 267 K (50%; +255 K) in 8 of decomposition, or 126 K (24%; +37 K) with graphite, against 86 K. Temperatures outside 50 to 650 °C count as those ends, and without graphite 9 of the 15 precursors didn't decompose below 650 °C. Most of the processes that grew the metal burn the ligands of Ru, Rh or Ir, and none confirms the model's growth from a chloride, or of a silicide or an aluminide. The model also missed our pass mark on published processes for Co, Cu, Ni, Pt, W and four nitrides, with no silicide or aluminide among them. They were listed beforehand, but the model was then changed after runs on closely related cycles, and a few weren't calculated. In rev-vdW-DF2 it grew the metal in 13 of 15 that did (7 if every adsorbate crowds every other, and 4 in RPBE), though two of those were only a Cu precursor's own decomposition. The count stayed at 13 until more of nitrogen's steps were added, which made it 14, but that came after these results had been seen, so the gain is no test. It grew the metal in just 2 of 12 more that had been set aside as poorer tests. It grew a conducting nitride in 2 of 10 that did, and only from 450 °C. Of 28 that gave an oxide, another nitride or nothing, it wrongly grew the conductor in 11 (4 with that crowding), and nothing in 14. With O₂ or O₃ as the only co-reactant, all 12 processes of Co, Cu, Ni and W really gave oxides, but it gave the metal in 7. It was off by a mean 122 K (23% of the absolute temperature; +89 K with its sign) in 11 lowest reported temperatures of growth, most of all on the nitrides, against 79 K for guessing their median. In 11 temperatures of decomposition, many only bounds and none on Cu or Ni, it was off by 264 K (51%; +264 K), or 135 K (26%; +84 K) with graphite, against 66 K. Those figures count as 650 °C the 2 that didn't grow below that, and the 7 that didn't decompose (1 with graphite)."], "members": [{"member": "Rh(100)", "note": "None up to 923 K in RPBE. With shared crowding, 673 K. At 300 °C rev-vdW-DF2 favours solid C after Rh(cod)Cp, by 0.60 eV an atom; and RhO2 after O3, by 0.44 eV an atom. The model keeps such atoms on top, for another dose to remove, so a real film may be less pure, or that solid. The precursor's carbon has no sink in the model's main runs, so any that stays shuts the face, and limits the growth by assumption. A lack of deposition by the precursor alone, or a window's upper end, is therefore no sign that it's stable. In the other limit, if its carbon can also become graphite with no barrier, which may be too easy, the precursor alone first goes on depositing at 275 °C in rev-vdW-DF2. Only bare C atoms and chains become graphite, so any other fragments can jam the face, and delay that by over 100 K. RhO2 leaves as fast as its vapour pressure in the model allows at 350 to 450 °C in RPBE. That rate is an upper bound, and the pressure can be several powers of ten off, so any etching, onset or end of growth there is unsure. Up to 400 °C the film is etched as RhO2 in only some functionals (375 to 400 °C in RPBE), so that may be their error. At 375 °C that gas's vapour pressure is about 1e-17 Pa in rev-vdW-DF2, 1e-23 Pa in r²SCAN+rVV10, 1e-18 Pa in optB88-vdW and 1e-5 Pa in RPBE. Near or below the simulated amounts of O*, DFT's layers rebuild the face or react, so their saturation is unsure, and a real face may go on reacting.", "rev-vdW-DF2": 448.0, "r²SCAN+rVV10": 473.0, "optB88-vdW": 448.0}, {"member": "Rh(111)", "note": "None up to 923 K in RPBE. With shared crowding, 823 K. The cycles already deposit from 523 K in r²SCAN+rVV10 (solid Rh2O3), and only the favouring of that solid keeps this from counting. How much of it would form wasn't calculated. At 325 °C rev-vdW-DF2 favours solid C after Rh(cod)Cp, by 0.88 eV an atom; and RhO2 after O3, by 1.15 eV an atom. The model keeps such atoms on top, for another dose to remove, so a real film may be less pure, or that solid. The precursor's carbon has no sink in the model's main runs, so any that stays shuts the face, and limits the growth by assumption. A lack of deposition by the precursor alone, or a window's upper end, is therefore no sign that it's stable. In the other limit, if its carbon can also become graphite with no barrier, which may be too easy, the precursor alone first goes on depositing at 375 °C in rev-vdW-DF2. Only bare C atoms and chains become graphite, so any other fragments can jam the face, and delay that by over 100 K. RhO2 leaves as fast as its vapour pressure in the model allows at 350 °C in RPBE. That rate is an upper bound, and the pressure can be several powers of ten off, so any etching, onset or end of growth there is unsure.", "rev-vdW-DF2": 523.0, "r²SCAN+rVV10": 548.0, "optB88-vdW": 523.0}, {"member": "Rh(211)", "note": "None up to 923 K in RPBE. With shared crowding, 673 K. At 300 °C rev-vdW-DF2 favours solid C after Rh(cod)Cp, by 0.77 eV an atom; and RhO2 after O3, by 0.99 eV an atom. The model keeps such atoms on top, for another dose to remove, so a real film may be less pure, or that solid. In the model all sites are alike, and each fragment and top has the best place that was found, so on this face every site can act as the step's edge, and the terraces have no paths of their own. As the precursor lands, a ligand already lets go of much of its hold on the metal, so its binding includes that, and its first barriers aren't those of the whole molecule. Whether a search finds such a form is partly chance, and can make similar precursors' binding differ by over 2 eV. The precursor's carbon has no sink in the model's main runs, so any that stays shuts the face, and limits the growth by assumption. A lack of deposition by the precursor alone, or a window's upper end, is therefore no sign that it's stable. In the other limit, if its carbon can also become graphite with no barrier, which may be too easy, the precursor alone first goes on depositing at 300 °C in rev-vdW-DF2. Only bare C atoms and chains become graphite, so any other fragments can jam the face, and delay that by over 100 K. RhO2 leaves as fast as its vapour pressure in the model allows at 375 to 650 °C in RPBE. That rate is an upper bound, and the pressure can be several powers of ten off, so any etching, onset or end of growth there is unsure. At 200 °C in r²SCAN+rVV10 the cycles don't settle, but swing, and their mean is given. Such swings need the model's uniform layer, and may not be real. Up to 400 °C the film is etched as RhO2 in only some functionals (375 to 400 °C in RPBE), so that may be their error. At 375 °C that gas's vapour pressure is about 1e-17 Pa in rev-vdW-DF2, 1e-23 Pa in r²SCAN+rVV10, 1e-18 Pa in optB88-vdW and 1e-5 Pa in RPBE. In rev-vdW-DF2 at 50 to 125, 200 to 250 and 325 to 650 °C the cycles leave over 1.5 units of adsorbed oxide on each nm². It's crowded by its footprint, a rough rule on which the growth can depend strongly. Near or below the simulated amounts of O*, DFT's layers rebuild the face or react, so their saturation is unsure, and a real face may go on reacting.", "rev-vdW-DF2": 473.0, "r²SCAN+rVV10": 473.0, "optB88-vdW": 473.0}], "agreement": {"margin": 25.0, "all methods": {"on_each_member's_sign": {"agree": 3, "disagree": 0}, "on_each_pair's_order": {"agree": 2, "disagree": 0, "too_close_to_tell": 1}}, "r²SCAN+rVV10 against rev-vdW-DF2": {"on_each_member's_sign": {"agree": 3, "disagree": 0}, "on_each_pair's_order": {"agree": 2, "disagree": 0, "too_close_to_tell": 1}, "mean_difference": 16.7, "mean_absolute_difference_as_percent_of_the_mean_size": 3.5, "mean_absolute_difference_in_changes_between_members_as_percent_of_their_mean_size": 33.3}, "optB88-vdW against rev-vdW-DF2": {"on_each_member's_sign": {"agree": 3, "disagree": 0}, "on_each_pair's_order": {"agree": 2, "disagree": 0, "too_close_to_tell": 1}, "mean_difference": 0.0, "mean_absolute_difference_as_percent_of_the_mean_size": 0.0, "mean_absolute_difference_in_changes_between_members_as_percent_of_their_mean_size": 0.0}}}, {"quantity": "the lowest temperature at which one dose of the precursor by itself leaves a C atom a nm² in broken ligands, in K", "methods_and_checks": ["Our own mean-field simulations of thermal ALD on one face of the film, every 25 °C from 50 to 650 °C, with rate constants from plane-wave DFT: rev-vdW-DF2's structures and vibrations, and each functional's single points. Doses are 10 Pa of the precursor for 2 s and 100 Pa of each co-reactant for 10 s. optB88-vdW is close kin to rev-vdW-DF2, and RPBE has no dispersion, which can give a molecule a false barrier to landing. The model has only the film's own surface and buries free carbon only where a quantity says so, so it can miss the decomposition that ends a real window. It assumes that by-products never return, so that an uphill cycle can run, that a dose of Si or B limits itself, and that just one layer of a compound film can react in a cycle, and mixes freely. It also assumes that H and a co-reactant's own species don't crowd the precursor's, though in DFT's layers they do. Many windows rest on that, so a note gives rev-vdW-DF2's value with shared crowding where it differs. Each cycle has its own list of steps, whose choice can change a carbon-bearing precursor's growth hundreds of times, and decide whether there is any. A full layer can jam, since a step's products need their whole size in it, which can give a false lack of growth. Growth can be very sensitive to those sizes: making one residue 7% smaller cut one cycle's a hundredfold, and giving fragments that differ only in H their own sizes, in place of one, moved some onsets by over 200 K, in several functionals alike. Growth counts as the film's where it's near its composition, the precursor doesn't go on depositing with its residues, and no one foreign solid stays favoured, with over one atom a nm² of its foreign elements on the face, through all the doses (in unlimited growth, the precursor's) of the last cycle, or of most of the last ones where they swing. One usually is after some dose, so a real film may be impure. Growth doesn't count as self-limited where a longer dose of the precursor, or of a co-reactant with Al or Zn, was found to raise the deposit steeply, to several layers. All four functionals put every checked deposition from a halide, a carbonyl or RuO4 too far uphill, by about half of its enthalpy's mean size, so a lack of growth, or etching, may be false even where they agree. This model missed our pass mark against published processes (70% of each outcome right, and temperatures within 50 K, better than guessing their median and 75% in order). So did an earlier version, whose cases guided its changes. It ran at its own doses, on flat faces, and is fitted to no case, but wasn't built blind to any. Growth counted, self-limited or not, at any temperature that the paper tried, unless one foreign solid stayed favoured. The figures are rev-vdW-DF2's. Its new cases are too few for a pass. Of 6 processes that grew the metal, it grew it in 3, but all of those are just old cases with one more dose. In 6 that grew an oxide or a nitride, it grew no metal, but nothing else either. For 7 precursors, its temperatures of decomposition were a mean 219 K from the published ones (42% of the absolute temperature; +162 K with its sign), or 120 K (23%; +40 K) if their carbon can become graphite, against 85 K for guessing their median. Many of the published ones are only upper bounds, and one is disputed. On the old cases, which are no test of the changes, it grew the metal in 19 of the 24 that did (RPBE in 4, and rev-vdW-DF2 in 2 if every adsorbate crowds every other), and wrongly in 3 of the 11 that didn't. It was off by 78 K (16%; +58 K) in 18 lowest reported temperatures of growth, against 47 K for guessing, and by 267 K (50%; +255 K) in 8 of decomposition, or 126 K (24%; +37 K) with graphite, against 86 K. Temperatures outside 50 to 650 °C count as those ends, and without graphite 9 of the 15 precursors didn't decompose below 650 °C. Most of the processes that grew the metal burn the ligands of Ru, Rh or Ir, and none confirms the model's growth from a chloride, or of a silicide or an aluminide. The model also missed our pass mark on published processes for Co, Cu, Ni, Pt, W and four nitrides, with no silicide or aluminide among them. They were listed beforehand, but the model was then changed after runs on closely related cycles, and a few weren't calculated. In rev-vdW-DF2 it grew the metal in 13 of 15 that did (7 if every adsorbate crowds every other, and 4 in RPBE), though two of those were only a Cu precursor's own decomposition. The count stayed at 13 until more of nitrogen's steps were added, which made it 14, but that came after these results had been seen, so the gain is no test. It grew the metal in just 2 of 12 more that had been set aside as poorer tests. It grew a conducting nitride in 2 of 10 that did, and only from 450 °C. Of 28 that gave an oxide, another nitride or nothing, it wrongly grew the conductor in 11 (4 with that crowding), and nothing in 14. With O₂ or O₃ as the only co-reactant, all 12 processes of Co, Cu, Ni and W really gave oxides, but it gave the metal in 7. It was off by a mean 122 K (23% of the absolute temperature; +89 K with its sign) in 11 lowest reported temperatures of growth, most of all on the nitrides, against 79 K for guessing their median. In 11 temperatures of decomposition, many only bounds and none on Cu or Ni, it was off by 264 K (51%; +264 K), or 135 K (26%; +84 K) with graphite, against 66 K. Those figures count as 650 °C the 2 that didn't grow below that, and the 7 that didn't decompose (1 with graphite)."], "members": [{"member": "Rh(100)", "note": "None up to 923 K in RPBE. Perhaps lower in rev-vdW-DF2, r²SCAN+rVV10 and optB88-vdW. The precursor's carbon has no sink in the model's main runs, so any that stays shuts the face, and limits the growth by assumption. A lack of deposition by the precursor alone, or a window's upper end, is therefore no sign that it's stable. In the other limit, if its carbon can also become graphite with no barrier, which may be too easy, the precursor alone first goes on depositing at 275 °C in rev-vdW-DF2. Only bare C atoms and chains become graphite, so any other fragments can jam the face, and delay that by over 100 K.", "rev-vdW-DF2": 323.0, "r²SCAN+rVV10": 323.0, "optB88-vdW": 323.0}, {"member": "Rh(111)", "note": "None up to 923 K in RPBE. Perhaps lower in rev-vdW-DF2, r²SCAN+rVV10 and optB88-vdW. The precursor's carbon has no sink in the model's main runs, so any that stays shuts the face, and limits the growth by assumption. A lack of deposition by the precursor alone, or a window's upper end, is therefore no sign that it's stable. In the other limit, if its carbon can also become graphite with no barrier, which may be too easy, the precursor alone first goes on depositing at 375 °C in rev-vdW-DF2. Only bare C atoms and chains become graphite, so any other fragments can jam the face, and delay that by over 100 K.", "rev-vdW-DF2": 323.0, "r²SCAN+rVV10": 323.0, "optB88-vdW": 323.0}, {"member": "Rh(211)", "note": "None up to 923 K in RPBE. Perhaps lower in rev-vdW-DF2, r²SCAN+rVV10 and optB88-vdW. In the model all sites are alike, and each fragment and top has the best place that was found, so on this face every site can act as the step's edge, and the terraces have no paths of their own. As the precursor lands, a ligand already lets go of much of its hold on the metal, so its binding includes that, and its first barriers aren't those of the whole molecule. Whether a search finds such a form is partly chance, and can make similar precursors' binding differ by over 2 eV. The precursor's carbon has no sink in the model's main runs, so any that stays shuts the face, and limits the growth by assumption. A lack of deposition by the precursor alone, or a window's upper end, is therefore no sign that it's stable. In the other limit, if its carbon can also become graphite with no barrier, which may be too easy, the precursor alone first goes on depositing at 300 °C in rev-vdW-DF2. Only bare C atoms and chains become graphite, so any other fragments can jam the face, and delay that by over 100 K.", "rev-vdW-DF2": 323.0, "r²SCAN+rVV10": 323.0, "optB88-vdW": 323.0}], "agreement": {"margin": 25.0, "all methods": {"on_each_member's_sign": {"agree": 3, "disagree": 0}, "on_each_pair's_order": {"agree": 0, "disagree": 0, "too_close_to_tell": 3}}, "r²SCAN+rVV10 against rev-vdW-DF2": {"on_each_member's_sign": {"agree": 3, "disagree": 0}, "on_each_pair's_order": {"agree": 0, "disagree": 0, "too_close_to_tell": 3}, "mean_difference": 0.0, "mean_absolute_difference_as_percent_of_the_mean_size": 0.0, "mean_absolute_difference_in_changes_between_members_as_percent_of_their_mean_size": null}, "optB88-vdW against rev-vdW-DF2": {"on_each_member's_sign": {"agree": 3, "disagree": 0}, "on_each_pair's_order": {"agree": 0, "disagree": 0, "too_close_to_tell": 3}, "mean_difference": 0.0, "mean_absolute_difference_as_percent_of_the_mean_size": 0.0, "mean_absolute_difference_in_changes_between_members_as_percent_of_their_mean_size": null}}}, {"quantity": "the lowest temperature at which the precursor by itself goes on depositing if its carbon can also become graphite with no barrier, in K", "methods_and_checks": ["Our own mean-field simulations of thermal ALD on one face of the film, every 25 °C from 50 to 650 °C, with rate constants from plane-wave DFT: rev-vdW-DF2's structures and vibrations, and each functional's single points. Doses are 10 Pa of the precursor for 2 s and 100 Pa of each co-reactant for 10 s. optB88-vdW is close kin to rev-vdW-DF2, and RPBE has no dispersion, which can give a molecule a false barrier to landing. The model has only the film's own surface and buries free carbon only where a quantity says so, so it can miss the decomposition that ends a real window. It assumes that by-products never return, so that an uphill cycle can run, that a dose of Si or B limits itself, and that just one layer of a compound film can react in a cycle, and mixes freely. It also assumes that H and a co-reactant's own species don't crowd the precursor's, though in DFT's layers they do. Many windows rest on that, so a note gives rev-vdW-DF2's value with shared crowding where it differs. Each cycle has its own list of steps, whose choice can change a carbon-bearing precursor's growth hundreds of times, and decide whether there is any. A full layer can jam, since a step's products need their whole size in it, which can give a false lack of growth. Growth can be very sensitive to those sizes: making one residue 7% smaller cut one cycle's a hundredfold, and giving fragments that differ only in H their own sizes, in place of one, moved some onsets by over 200 K, in several functionals alike. Growth counts as the film's where it's near its composition, the precursor doesn't go on depositing with its residues, and no one foreign solid stays favoured, with over one atom a nm² of its foreign elements on the face, through all the doses (in unlimited growth, the precursor's) of the last cycle, or of most of the last ones where they swing. One usually is after some dose, so a real film may be impure. Growth doesn't count as self-limited where a longer dose of the precursor, or of a co-reactant with Al or Zn, was found to raise the deposit steeply, to several layers. All four functionals put every checked deposition from a halide, a carbonyl or RuO4 too far uphill, by about half of its enthalpy's mean size, so a lack of growth, or etching, may be false even where they agree. This model missed our pass mark against published processes (70% of each outcome right, and temperatures within 50 K, better than guessing their median and 75% in order). So did an earlier version, whose cases guided its changes. It ran at its own doses, on flat faces, and is fitted to no case, but wasn't built blind to any. Growth counted, self-limited or not, at any temperature that the paper tried, unless one foreign solid stayed favoured. The figures are rev-vdW-DF2's. Its new cases are too few for a pass. Of 6 processes that grew the metal, it grew it in 3, but all of those are just old cases with one more dose. In 6 that grew an oxide or a nitride, it grew no metal, but nothing else either. For 7 precursors, its temperatures of decomposition were a mean 219 K from the published ones (42% of the absolute temperature; +162 K with its sign), or 120 K (23%; +40 K) if their carbon can become graphite, against 85 K for guessing their median. Many of the published ones are only upper bounds, and one is disputed. On the old cases, which are no test of the changes, it grew the metal in 19 of the 24 that did (RPBE in 4, and rev-vdW-DF2 in 2 if every adsorbate crowds every other), and wrongly in 3 of the 11 that didn't. It was off by 78 K (16%; +58 K) in 18 lowest reported temperatures of growth, against 47 K for guessing, and by 267 K (50%; +255 K) in 8 of decomposition, or 126 K (24%; +37 K) with graphite, against 86 K. Temperatures outside 50 to 650 °C count as those ends, and without graphite 9 of the 15 precursors didn't decompose below 650 °C. Most of the processes that grew the metal burn the ligands of Ru, Rh or Ir, and none confirms the model's growth from a chloride, or of a silicide or an aluminide. The model also missed our pass mark on published processes for Co, Cu, Ni, Pt, W and four nitrides, with no silicide or aluminide among them. They were listed beforehand, but the model was then changed after runs on closely related cycles, and a few weren't calculated. In rev-vdW-DF2 it grew the metal in 13 of 15 that did (7 if every adsorbate crowds every other, and 4 in RPBE), though two of those were only a Cu precursor's own decomposition. The count stayed at 13 until more of nitrogen's steps were added, which made it 14, but that came after these results had been seen, so the gain is no test. It grew the metal in just 2 of 12 more that had been set aside as poorer tests. It grew a conducting nitride in 2 of 10 that did, and only from 450 °C. Of 28 that gave an oxide, another nitride or nothing, it wrongly grew the conductor in 11 (4 with that crowding), and nothing in 14. With O₂ or O₃ as the only co-reactant, all 12 processes of Co, Cu, Ni and W really gave oxides, but it gave the metal in 7. It was off by a mean 122 K (23% of the absolute temperature; +89 K with its sign) in 11 lowest reported temperatures of growth, most of all on the nitrides, against 79 K for guessing their median. In 11 temperatures of decomposition, many only bounds and none on Cu or Ni, it was off by 264 K (51%; +264 K), or 135 K (26%; +84 K) with graphite, against 66 K. Those figures count as 650 °C the 2 that didn't grow below that, and the 7 that didn't decompose (1 with graphite)."], "members": [{"member": "Rh(100)", "note": "No temperature can be given in RPBE. The precursor's carbon has no sink in the model's main runs, so any that stays shuts the face, and limits the growth by assumption. A lack of deposition by the precursor alone, or a window's upper end, is therefore no sign that it's stable. In the other limit, if its carbon can also become graphite with no barrier, which may be too easy, the precursor alone first goes on depositing at 275 °C in rev-vdW-DF2. Only bare C atoms and chains become graphite, so any other fragments can jam the face, and delay that by over 100 K.", "rev-vdW-DF2": 548.0, "r²SCAN+rVV10": 598.0, "optB88-vdW": 573.0}, {"member": "Rh(111)", "note": "No temperature can be given in RPBE. The precursor's carbon has no sink in the model's main runs, so any that stays shuts the face, and limits the growth by assumption. A lack of deposition by the precursor alone, or a window's upper end, is therefore no sign that it's stable. In the other limit, if its carbon can also become graphite with no barrier, which may be too easy, the precursor alone first goes on depositing at 375 °C in rev-vdW-DF2. Only bare C atoms and chains become graphite, so any other fragments can jam the face, and delay that by over 100 K.", "rev-vdW-DF2": 648.0, "r²SCAN+rVV10": 673.0, "optB88-vdW": 673.0}, {"member": "Rh(211)", "note": "No temperature can be given in RPBE. With shared crowding, 598 K. In the model all sites are alike, and each fragment and top has the best place that was found, so on this face every site can act as the step's edge, and the terraces have no paths of their own. As the precursor lands, a ligand already lets go of much of its hold on the metal, so its binding includes that, and its first barriers aren't those of the whole molecule. Whether a search finds such a form is partly chance, and can make similar precursors' binding differ by over 2 eV. The precursor's carbon has no sink in the model's main runs, so any that stays shuts the face, and limits the growth by assumption. A lack of deposition by the precursor alone, or a window's upper end, is therefore no sign that it's stable. In the other limit, if its carbon can also become graphite with no barrier, which may be too easy, the precursor alone first goes on depositing at 300 °C in rev-vdW-DF2. Only bare C atoms and chains become graphite, so any other fragments can jam the face, and delay that by over 100 K.", "rev-vdW-DF2": 573.0, "r²SCAN+rVV10": 623.0, "optB88-vdW": 598.0}], "agreement": {"margin": 25.0, "all methods": {"on_each_member's_sign": {"agree": 3, "disagree": 0}, "on_each_pair's_order": {"agree": 2, "disagree": 0, "too_close_to_tell": 1}}, "r²SCAN+rVV10 against rev-vdW-DF2": {"on_each_member's_sign": {"agree": 3, "disagree": 0}, "on_each_pair's_order": {"agree": 2, "disagree": 0, "too_close_to_tell": 1}, "mean_difference": 41.7, "mean_absolute_difference_as_percent_of_the_mean_size": 7.1, "mean_absolute_difference_in_changes_between_members_as_percent_of_their_mean_size": 25.0}, "optB88-vdW against rev-vdW-DF2": {"on_each_member's_sign": {"agree": 3, "disagree": 0}, "on_each_pair's_order": {"agree": 2, "disagree": 0, "too_close_to_tell": 1}, "mean_difference": 25.0, "mean_absolute_difference_as_percent_of_the_mean_size": 4.2, "mean_absolute_difference_in_changes_between_members_as_percent_of_their_mean_size": 0.0}}}, {"quantity": "the width of the film's window of self-limited growth up to 400 °C, in K (25 for each temperature in it)", "methods_and_checks": ["Our own mean-field simulations of thermal ALD on one face of the film, every 25 °C from 50 to 650 °C, with rate constants from plane-wave DFT: rev-vdW-DF2's structures and vibrations, and each functional's single points. Doses are 10 Pa of the precursor for 2 s and 100 Pa of each co-reactant for 10 s. optB88-vdW is close kin to rev-vdW-DF2, and RPBE has no dispersion, which can give a molecule a false barrier to landing. The model has only the film's own surface and buries free carbon only where a quantity says so, so it can miss the decomposition that ends a real window. It assumes that by-products never return, so that an uphill cycle can run, that a dose of Si or B limits itself, and that just one layer of a compound film can react in a cycle, and mixes freely. It also assumes that H and a co-reactant's own species don't crowd the precursor's, though in DFT's layers they do. Many windows rest on that, so a note gives rev-vdW-DF2's value with shared crowding where it differs. Each cycle has its own list of steps, whose choice can change a carbon-bearing precursor's growth hundreds of times, and decide whether there is any. A full layer can jam, since a step's products need their whole size in it, which can give a false lack of growth. Growth can be very sensitive to those sizes: making one residue 7% smaller cut one cycle's a hundredfold, and giving fragments that differ only in H their own sizes, in place of one, moved some onsets by over 200 K, in several functionals alike. Growth counts as the film's where it's near its composition, the precursor doesn't go on depositing with its residues, and no one foreign solid stays favoured, with over one atom a nm² of its foreign elements on the face, through all the doses (in unlimited growth, the precursor's) of the last cycle, or of most of the last ones where they swing. One usually is after some dose, so a real film may be impure. Growth doesn't count as self-limited where a longer dose of the precursor, or of a co-reactant with Al or Zn, was found to raise the deposit steeply, to several layers. All four functionals put every checked deposition from a halide, a carbonyl or RuO4 too far uphill, by about half of its enthalpy's mean size, so a lack of growth, or etching, may be false even where they agree. This model missed our pass mark against published processes (70% of each outcome right, and temperatures within 50 K, better than guessing their median and 75% in order). So did an earlier version, whose cases guided its changes. It ran at its own doses, on flat faces, and is fitted to no case, but wasn't built blind to any. Growth counted, self-limited or not, at any temperature that the paper tried, unless one foreign solid stayed favoured. The figures are rev-vdW-DF2's. Its new cases are too few for a pass. Of 6 processes that grew the metal, it grew it in 3, but all of those are just old cases with one more dose. In 6 that grew an oxide or a nitride, it grew no metal, but nothing else either. For 7 precursors, its temperatures of decomposition were a mean 219 K from the published ones (42% of the absolute temperature; +162 K with its sign), or 120 K (23%; +40 K) if their carbon can become graphite, against 85 K for guessing their median. Many of the published ones are only upper bounds, and one is disputed. On the old cases, which are no test of the changes, it grew the metal in 19 of the 24 that did (RPBE in 4, and rev-vdW-DF2 in 2 if every adsorbate crowds every other), and wrongly in 3 of the 11 that didn't. It was off by 78 K (16%; +58 K) in 18 lowest reported temperatures of growth, against 47 K for guessing, and by 267 K (50%; +255 K) in 8 of decomposition, or 126 K (24%; +37 K) with graphite, against 86 K. Temperatures outside 50 to 650 °C count as those ends, and without graphite 9 of the 15 precursors didn't decompose below 650 °C. Most of the processes that grew the metal burn the ligands of Ru, Rh or Ir, and none confirms the model's growth from a chloride, or of a silicide or an aluminide. The model also missed our pass mark on published processes for Co, Cu, Ni, Pt, W and four nitrides, with no silicide or aluminide among them. They were listed beforehand, but the model was then changed after runs on closely related cycles, and a few weren't calculated. In rev-vdW-DF2 it grew the metal in 13 of 15 that did (7 if every adsorbate crowds every other, and 4 in RPBE), though two of those were only a Cu precursor's own decomposition. The count stayed at 13 until more of nitrogen's steps were added, which made it 14, but that came after these results had been seen, so the gain is no test. It grew the metal in just 2 of 12 more that had been set aside as poorer tests. It grew a conducting nitride in 2 of 10 that did, and only from 450 °C. Of 28 that gave an oxide, another nitride or nothing, it wrongly grew the conductor in 11 (4 with that crowding), and nothing in 14. With O₂ or O₃ as the only co-reactant, all 12 processes of Co, Cu, Ni and W really gave oxides, but it gave the metal in 7. It was off by a mean 122 K (23% of the absolute temperature; +89 K with its sign) in 11 lowest reported temperatures of growth, most of all on the nitrides, against 79 K for guessing their median. In 11 temperatures of decomposition, many only bounds and none on Cu or Ni, it was off by 264 K (51%; +264 K), or 135 K (26%; +84 K) with graphite, against 66 K. Those figures count as 650 °C the 2 that didn't grow below that, and the 7 that didn't decompose (1 with graphite)."], "members": [{"member": "Rh(100)", "note": "With shared crowding, 25 K. The precursor's own deposition leaves 125 K of rev-vdW-DF2's window if its carbon can also become graphite with no barrier. At 300 °C rev-vdW-DF2 favours solid C after Rh(cod)Cp, by 0.60 eV an atom; and RhO2 after O3, by 0.44 eV an atom. The model keeps such atoms on top, for another dose to remove, so a real film may be less pure, or that solid. The precursor's carbon has no sink in the model's main runs, so any that stays shuts the face, and limits the growth by assumption. A lack of deposition by the precursor alone, or a window's upper end, is therefore no sign that it's stable. In the other limit, if its carbon can also become graphite with no barrier, which may be too easy, the precursor alone first goes on depositing at 275 °C in rev-vdW-DF2. Only bare C atoms and chains become graphite, so any other fragments can jam the face, and delay that by over 100 K. RhO2 leaves as fast as its vapour pressure in the model allows at 350 to 450 °C in RPBE. That rate is an upper bound, and the pressure can be several powers of ten off, so any etching, onset or end of growth there is unsure. Up to 400 °C the film is etched as RhO2 in only some functionals (375 to 400 °C in RPBE), so that may be their error. At 375 °C that gas's vapour pressure is about 1e-17 Pa in rev-vdW-DF2, 1e-23 Pa in r²SCAN+rVV10, 1e-18 Pa in optB88-vdW and 1e-5 Pa in RPBE. Near or below the simulated amounts of O*, DFT's layers rebuild the face or react, so their saturation is unsure, and a real face may go on reacting.", "rev-vdW-DF2": 250.0, "r²SCAN+rVV10": 225.0, "optB88-vdW": 250.0, "RPBE": 0.0}, {"member": "Rh(111)", "note": "With shared crowding, 0 K. The precursor's own deposition leaves 125 K of rev-vdW-DF2's window if its carbon can also become graphite with no barrier. At 325 °C rev-vdW-DF2 favours solid C after Rh(cod)Cp, by 0.88 eV an atom; and RhO2 after O3, by 1.15 eV an atom. The model keeps such atoms on top, for another dose to remove, so a real film may be less pure, or that solid. The precursor's carbon has no sink in the model's main runs, so any that stays shuts the face, and limits the growth by assumption. A lack of deposition by the precursor alone, or a window's upper end, is therefore no sign that it's stable. In the other limit, if its carbon can also become graphite with no barrier, which may be too easy, the precursor alone first goes on depositing at 375 °C in rev-vdW-DF2. Only bare C atoms and chains become graphite, so any other fragments can jam the face, and delay that by over 100 K. RhO2 leaves as fast as its vapour pressure in the model allows at 350 °C in RPBE. That rate is an upper bound, and the pressure can be several powers of ten off, so any etching, onset or end of growth there is unsure.", "rev-vdW-DF2": 175.0, "r²SCAN+rVV10": 150.0, "optB88-vdW": 175.0, "RPBE": 0.0}, {"member": "Rh(211)", "note": "With shared crowding, 25 K. The precursor's own deposition leaves 100 K of rev-vdW-DF2's window if its carbon can also become graphite with no barrier. At 300 °C rev-vdW-DF2 favours solid C after Rh(cod)Cp, by 0.77 eV an atom; and RhO2 after O3, by 0.99 eV an atom. The model keeps such atoms on top, for another dose to remove, so a real film may be less pure, or that solid. In the model all sites are alike, and each fragment and top has the best place that was found, so on this face every site can act as the step's edge, and the terraces have no paths of their own. As the precursor lands, a ligand already lets go of much of its hold on the metal, so its binding includes that, and its first barriers aren't those of the whole molecule. Whether a search finds such a form is partly chance, and can make similar precursors' binding differ by over 2 eV. The precursor's carbon has no sink in the model's main runs, so any that stays shuts the face, and limits the growth by assumption. A lack of deposition by the precursor alone, or a window's upper end, is therefore no sign that it's stable. In the other limit, if its carbon can also become graphite with no barrier, which may be too easy, the precursor alone first goes on depositing at 300 °C in rev-vdW-DF2. Only bare C atoms and chains become graphite, so any other fragments can jam the face, and delay that by over 100 K. RhO2 leaves as fast as its vapour pressure in the model allows at 375 to 650 °C in RPBE. That rate is an upper bound, and the pressure can be several powers of ten off, so any etching, onset or end of growth there is unsure. At 200 °C in r²SCAN+rVV10 the cycles don't settle, but swing, and their mean is given. Such swings need the model's uniform layer, and may not be real. Up to 400 °C the film is etched as RhO2 in only some functionals (375 to 400 °C in RPBE), so that may be their error. At 375 °C that gas's vapour pressure is about 1e-17 Pa in rev-vdW-DF2, 1e-23 Pa in r²SCAN+rVV10, 1e-18 Pa in optB88-vdW and 1e-5 Pa in RPBE. In rev-vdW-DF2 at 50 to 125, 200 to 250 and 325 to 650 °C the cycles leave over 1.5 units of adsorbed oxide on each nm². It's crowded by its footprint, a rough rule on which the growth can depend strongly. Near or below the simulated amounts of O*, DFT's layers rebuild the face or react, so their saturation is unsure, and a real face may go on reacting.", "rev-vdW-DF2": 225.0, "r²SCAN+rVV10": 225.0, "optB88-vdW": 225.0, "RPBE": 0.0}], "agreement": {"margin": 25.0, "all methods but RPBE": {"on_each_member's_sign": {"agree": 3, "disagree": 0}, "on_each_pair's_order": {"agree": 2, "disagree": 0, "too_close_to_tell": 1}}, "all methods": {"on_each_member's_sign": {"agree": 0, "disagree": 0, "too_close_to_tell": 3}, "on_each_pair's_order": {"agree": 0, "disagree": 0, "too_close_to_tell": 3}}, "r²SCAN+rVV10 against rev-vdW-DF2": {"on_each_member's_sign": {"agree": 3, "disagree": 0}, "on_each_pair's_order": {"agree": 2, "disagree": 0, "too_close_to_tell": 1}, "mean_difference": -16.7, "mean_absolute_difference_as_percent_of_the_mean_size": 7.7, "mean_absolute_difference_in_changes_between_members_as_percent_of_their_mean_size": 33.3}, "optB88-vdW against rev-vdW-DF2": {"on_each_member's_sign": {"agree": 3, "disagree": 0}, "on_each_pair's_order": {"agree": 2, "disagree": 0, "too_close_to_tell": 1}, "mean_difference": 0.0, "mean_absolute_difference_as_percent_of_the_mean_size": 0.0, "mean_absolute_difference_in_changes_between_members_as_percent_of_their_mean_size": 0.0}, "RPBE against rev-vdW-DF2": {"on_each_member's_sign": {"agree": 0, "disagree": 0, "too_close_to_tell": 3}, "on_each_pair's_order": {"agree": 0, "disagree": 0, "too_close_to_tell": 3}, "mean_difference": -217.0, "mean_absolute_difference_as_percent_of_the_mean_size": 100.0, "mean_absolute_difference_in_changes_between_members_as_percent_of_their_mean_size": 100.0}}}]}